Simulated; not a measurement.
{"property": "nucleation of a metal on a surface: a small cluster, flat against heaped", "metal": "W", "atoms": 4, "substrate": "α-cristobalite SiO₂(101) with 4.9 Cl per nm²", "series": ["W clusters on α-cristobalite SiO₂(101) with 4.9 Cl per nm², by the number of atoms", "Clusters of 4 atoms on α-cristobalite SiO₂(101) with 4.9 Cl per nm², by the metal", "Clusters of 4 W atoms, by the substrate"], "slab": "The slab was cut from the bulk crystal, with two sheets of tetrahedra. Its lowest layers are held at the bulk's places, and their cut bonds are capped with H. Its top was annealed with the learned potential PET-MAD-S 1.6, and r²SCAN+rVV10 then chose among several forms. Its cell has 104 atoms.", "method": "Plane-wave PAW DFT, with a dipole correction, a 2×2 k-mesh and 0.03 eV of Gaussian smearing, from which the energies are extrapolated to none. r²SCAN+rVV10 (cutoff 570 eV) chose the structures. PBEsol (510 eV) and rev-vdW-DF2 (510 eV) relaxed those again wherever they give a value, with no wider search. All are on r²SCAN+rVV10's lattice. HSE06+D3(BJ) (510 eV) gives single points on r²SCAN+rVV10's structures. In the DFT code each final energy had a search for lower electronic states with collinear spins, which doesn't try every magnetic order. There is no spin–orbit, zero-point or thermal term, and no vibrations were calculated. The free atom is in each method's lowest state, which needn't be the real atom's.", "search": "The learned potentials PET-MAD-S v1.6.0 and PET-OMat-S v1.0.0 (with D3) and a third one relaxed 470 random, grown and altered starts, and any that split or came within 4.3 Å of its periodic image was dropped. r²SCAN+rVV10 at 450 eV on a 1×1 k-mesh shifted off Γ began to relax 17 of their low structures, and went on with 5, of which 3 had the full settings. A potential also chose some of the relaxations' steps, but every structure here ends on DFT's own forces (at most 0.06 eV/Å, or 0.08 in the other relaxed methods).", "definitions": "A cluster is heaped if an atom sits on top of others, or stands over 1.2 Å above one and clearly further from the slab, so an upright one counts. Any other is called flat, and can be tilted, puckered or even three-dimensional. Either may be a saddle. One under which a bond of the slab has parted counts apart, as reacted. Reactions, alloying and defects weren't searched for. But for their difference, the energies are of the lower of flat and heaped, and a positive binding is a gain.", "known_errors": "This method missed our own marks against measurements. In r²SCAN+rVV10, dimers' binding on metals had a median error of 47% (0.09 eV; always guessing the measured median gives 34%), too strong in 6 of 14, with the right sign in 10 of 11 changes over 0.1 eV. Lone atoms' binding, nearly all on metals, had a median error of 26% (0.53 eV; always guessing the measured median gives 15%), too strong in 21 of 26, with the right sign in 48 of 62 changes over 0.1 eV. Whether the flat cluster of six is the lower gave the observed wetting in 50 of 59 pairs, and wrongly said 'wets' in 9 and 'does not wet' in 0, while guessing that metals alone are wetted gets 50. No nitride, silica or passivated face was among these. A search of twice the effort from another seed, on 25 random pairs of this sort, ended over 0.1 eV lower for 8 of 129 structures and as much higher for 1 (by at most 1.2 eV, or 11% of that one's binding against free atoms). It found 6 forms that the first hadn't, and missed 3. With a denser mesh (and a metal one layer thicker) or a wider sheet, the binding per atom of 12 clusters of four against free atoms moved by at most 0.09 eV (2%). Heaped less flat moved by at most 0.11 eV (10% of its mean size), but for one case whose new search missed the lowest heap, by 2.0 eV.", "doubts": ["Some of these results are doubtful; see the notes after them."], "energies_eV": {"heaped less flat, for the whole cluster (positive if flat is lower)": {"r²SCAN+rVV10": -1.18, "rev-vdW-DF2": -1.38, "HSE06+D3(BJ)": -1.19}, "binding per atom, against lone adatoms": {"r²SCAN+rVV10": 3.5, "PBEsol": 4.61, "rev-vdW-DF2": 4.26, "HSE06+D3(BJ)": 3.19}, "binding of the last atom, against a lone adatom": {"r²SCAN+rVV10": 5.92, "PBEsol": 7.05, "rev-vdW-DF2": 6.5}, "energy per atom over the bulk metal": {"r²SCAN+rVV10": 4.52, "PBEsol": 4.34, "rev-vdW-DF2": 4.16}, "binding per atom, against free atoms": {"r²SCAN+rVV10": 3.83, "PBEsol": 4.8, "rev-vdW-DF2": 4.57, "HSE06+D3(BJ)": 3.65}, "binding against two clusters, of 2 and 2 atoms": {"r²SCAN+rVV10": 6.42, "rev-vdW-DF2": 6.66, "HSE06+D3(BJ)": 6.05}}, "agreement_on_the_sign": {"heaped less flat, for the whole cluster (positive if flat is lower)": "all 3 methods agree", "binding per atom, against lone adatoms": "all 4 methods agree"}, "changes_of_form": ["In PBEsol the flat cluster didn't converge."], "reacted_over_the_lowest_intact_in_r²SCAN+rVV10_eV": -3.24, "structures_in_r²SCAN+rVV10": {"surface_cell_ang": [[12.86, 0.0], [-2.05, 12.69]], "flat": {"shape": "planar", "raised_atoms": 0, "distances_between_neighbours_ang": [2.29, 2.29, 2.3, 2.31, 2.69], "each_atom's_nearest_in_the_slab_ang": ["Cl 2.65", "Cl 2.62", "Cl 3.05", "Cl 3.54"], "heights_over_the_clean_slab's_highest_atom_but_H_ang": [1.58, 1.21, 1.2, 1.52], "largest_move_of_a_slab_atom_but_H_ang": 0.4, "bader_charge_e": 0.12, "atoms'_Hirshfeld_moments_muB": [0.8, 0.8, -0.8, -0.8], "moment_of_the_cell_muB": 0.0, "highest_filled_and_lowest_empty_level_on_the_mesh_from_the_vacuum_eV": [-3.53, -2.81], "binding_within_the_cluster_lifted_off_and_frozen_eV": 13.02, "binding_of_that_frozen_cluster_to_the_slab_eV": 1.13, "distance_to_its_periodic_image_ang": 9.3, "atoms_from_its_middle_ang": ["W -1.22 -0.52 0.20", "W 1.23 0.53 -0.16", "W 0.69 -1.72 -0.18", "W -0.70 1.72 0.14"], "nearest_slab_atoms_ang": ["Cl 2.83 1.61 -1.93", "Cl -3.18 -1.33 -1.40", "Cl 0.87 -4.53 -1.37"]}, "heaped": {"shape": "three-dimensional", "raised_atoms": 2, "distances_between_neighbours_ang": [2.26, 2.28, 2.29, 2.33, 2.93, 3.12], "each_atom's_nearest_in_the_slab_ang": ["Cl 2.53, Cl 2.72, Si 2.87", "O 2.21, Si 2.43", "Si 3.80", "Cl 4.13"], "heights_over_the_clean_slab's_highest_atom_but_H_ang": [0.73, 0.23, 1.99, 2.82], "largest_move_of_a_slab_atom_but_H_ang": 1.37, "bader_charge_e": 0.86, "atoms'_Hirshfeld_moments_muB": [-0.3, 0.1, 0.0, 0.3], "moment_of_the_cell_muB": 0.0, "highest_filled_and_lowest_empty_level_on_the_mesh_from_the_vacuum_eV": [-4.0, -2.79], "binding_within_the_cluster_lifted_off_and_frozen_eV": 12.93, "binding_of_that_frozen_cluster_to_the_slab_eV": 2.4, "distance_to_its_periodic_image_ang": 10.2, "atoms_from_its_middle_ang": ["W -1.46 -0.02 -0.71", "W 0.73 0.59 -1.21", "W 1.30 -0.75 0.54", "W -0.58 0.18 1.38"], "nearest_slab_atoms_ang": ["O 1.37 0.29 -3.31", "Si 0.01 -0.85 -3.03", "Cl -1.49 -2.31 -1.78", "Cl -3.67 1.39 -1.41", "Cl 1.49 3.38 -1.76", "O -1.16 -0.06 -3.90"]}, "reacted": {"shape": "three-dimensional", "distances_between_neighbours_ang": [2.36, 2.38, 2.44, 2.48, 2.54, 2.7], "each_atom's_nearest_in_the_slab_ang": ["O 2.33, Si 2.66", "O 2.41", "Cl 2.28, Si 2.54", "Cl 2.30"], "heights_over_the_clean_slab's_highest_atom_but_H_ang": [-0.17, -0.3, 0.79, 1.87], "slab_bonds_parted": {"Cl–Si": 2}, "largest_move_of_a_slab_atom_but_H_ang": 4.62, "bader_charge_e": 2.06, "atoms'_Hirshfeld_moments_muB": [0.0, 0.0, 0.0, 0.0], "moment_of_the_cell_muB": 0.0, "highest_filled_and_lowest_empty_level_on_the_mesh_from_the_vacuum_eV": [-5.71, -4.11], "distance_to_its_periodic_image_ang": 10.6, "atoms_from_its_middle_ang": ["W 1.33 0.17 -0.72", "W -0.98 0.65 -0.85", "W -0.56 -1.49 0.25", "W 0.21 0.67 1.32"], "nearest_slab_atoms_ang": ["Cl -1.51 -3.00 1.67", "Cl 0.93 1.34 3.40", "O 1.39 -1.35 -2.49", "O -2.52 1.72 -2.36", "Si -0.14 -2.07 -2.19", "Si 1.22 1.93 -2.71", "O -1.28 -1.24 -3.12", "O 2.25 0.92 -3.56", "Cl 4.34 -0.48 -1.09", "O -0.21 1.94 -3.59", "Si 2.12 -0.67 -3.76", "Si -1.68 2.56 -3.54", "Si -3.95 0.91 -2.45"]}}, "states_in_HSE06+D3(BJ)": {"flat": {"moment_of_the_cell_muB": 0.0, "highest_filled_and_lowest_empty_level_on_the_mesh_from_the_vacuum_eV": [-3.53, -2.55]}, "heaped": {"moment_of_the_cell_muB": 0.0, "highest_filled_and_lowest_empty_level_on_the_mesh_from_the_vacuum_eV": [-4.11, -2.54]}, "clean slab": {"band_edges_from_the_vacuum_on_a_2x2_mesh_through_Gamma_eV": [-9.26, -1.52]}, "D3's_part_of_heaped_less_flat_which_can_jump_with_coordination_eV": 0.02}, "lone_adatom": {"binding_against_the_free_atom_eV": {"r²SCAN+rVV10": 0.33, "PBEsol": 0.19, "rev-vdW-DF2": 0.31, "HSE06+D3(BJ)": 0.46}, "in_r²SCAN+rVV10": {"each_atom's_nearest_in_the_slab_ang": ["Cl 3.47"], "heights_over_the_clean_slab's_highest_atom_but_H_ang": [0.8], "largest_move_of_a_slab_atom_but_H_ang": 0.06, "bader_charge_e": 0.08, "atoms'_Hirshfeld_moments_muB": [5.6], "moment_of_the_cell_muB": 6.0, "highest_filled_and_lowest_empty_level_on_the_mesh_from_the_vacuum_eV": [-4.15, -2.1]}}, "free_atom's_unpaired_electrons": {"r²SCAN+rVV10": 6.0, "PBEsol": 6.0, "rev-vdW-DF2": 6.0, "HSE06+D3(BJ)": 6.0}, "bulk_metal_cohesive_energy_eV": {"r²SCAN+rVV10": 8.35, "PBEsol": 9.14, "rev-vdW-DF2": 8.73}, "clean_slab_in_r²SCAN+rVV10": {"band_edges_from_the_vacuum_on_a_2x2_mesh_through_Gamma_eV": [-8.56, -1.8]}, "other_runs": "Those of the lone adatom, the clean slab and the other references are in this pair's record of two atoms, and each smaller cluster's in its own.", "notes_on_the_results": {"doubts": ["Under the heaped cluster, a slab atom over 4.5 Å away moved by 0.4 Å, so its energy may include a change of the surface itself.", "With 1, 2, 3 and 4 W a reacted structure lies lower in r²SCAN+rVV10, so the intact ones that the energies use are only metastable."]}, "run_times": ["relaxations with a learned potential, and not DFT, 4 runs (108 atoms): 1 to 17 s each on one shared H100.", "search for a cluster's structures on the learned potential PET-MAD-S v1.6.0 (108 atoms): 986 s on 8 vCPUs (AMD EPYC).", "search for a cluster's structures on the learned potential PET-OMat-S v1.0.0 (108 atoms): 840 s on 8 vCPUs (AMD EPYC).", "r²SCAN+rVV10 points of a first look at a cluster (first steps chosen on PET-MAD-S v1.6.0, corrected to them), in the DFT code, 4 runs (108 atoms): 401 to 1,333 s each on 8 vCPUs (AMD EPYC, Intel Xeon).", "r²SCAN+rVV10 points of a first look at a cluster (first steps chosen on PET-OMat-S v1.0.0, corrected to them), in the DFT code, 5 runs (108 atoms): 286 to 1,401 s each on 8 vCPUs (AMD EPYC, AMD EPYC 9755, Intel Xeon).", "r²SCAN+rVV10 points of a first look at a cluster, in the DFT code, 8 runs (108 atoms): 244 to 1,748 s each on 8 vCPUs (AMD EPYC, AMD EPYC 9755, Intel Xeon).", "r²SCAN+rVV10 points that relax a cluster (first steps chosen on PET-MAD-S v1.6.0, corrected to them), in the DFT code, 2 runs (108 atoms): 761 to 2,043 s each on 8 vCPUs (AMD EPYC 9755, Intel Xeon).", "r²SCAN+rVV10 points that relax a cluster, in the DFT code, 2 runs (108 atoms): 121 to 544 s each on 8 vCPUs (AMD EPYC 9755).", "r²SCAN+rVV10 points that relax a cluster (first steps chosen on PET-OMat-S v1.0.0, corrected to them), in the DFT code (108 atoms): 385 s on 8 vCPUs (AMD EPYC).", "r²SCAN+rVV10 points that relax a cluster, with the search for lower states (first steps chosen on PET-OMat-S v1.0.0, corrected to them), in the DFT code (108 atoms): 1,138 s on 16 vCPUs (Intel Xeon 6975P-C).", "r²SCAN+rVV10 points that relax a cluster, with the search for lower states, in the DFT code, 2 runs (108 atoms): 809 to 1,066 s each on 16 vCPUs (AMD EPYC 9755).", "PBEsol points that relax a cluster, with the search for lower states (first steps chosen on PET-OMat-S v1.0.0, corrected to them), in the DFT code (108 atoms): 945 s on 16 vCPUs (AMD EPYC).", "PBEsol points that relax a cluster, with the search for lower states, in the DFT code, 3 runs (108 atoms): 518 to 3,440 s each on 16 vCPUs (Intel Xeon).", "rev-vdW-DF2 points that relax a cluster, with the search for lower states (first steps chosen on PET-OMat-S v1.0.0, corrected to them), in the DFT code (108 atoms): 887 s on 16 vCPUs (Intel Xeon).", "HSE06+D3(BJ) single point of a cluster on its slab, with the search for lower states, in the DFT code, 2 runs (108 atoms): 1,963 to 5,503 s each on 32 vCPUs (AMD EPYC, Intel Xeon).", "r²SCAN+rVV10 single points of a cluster lifted off its slab, with the search for lower states, in the DFT code, 2 runs (4 atoms): 231 to 338 s each on 8 vCPUs (Intel Xeon).", "rev-vdW-DF2 points that relax a cluster, with the search for lower states, in the DFT code (108 atoms): 413 s on 16 vCPUs (Intel Xeon)."]}